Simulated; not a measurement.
{"formula": "Ca7Al13", "space_group": "P-3m1", "property": "Bader charges", "method": {"name": "r²SCAN, with Bader's analysis of the density", "program": "our DFT code", "known_error": "In our tests on over 100 crystals, our DFT code's and VASP's mean charges of an element differed by 0.01 e in the median, and by about 0.3 e at most, in perchlorates, where our DFT code's match a calculation with all the electrons."}, "notes": ["Sites are numbered by element in the order of the structure's list, and are given only where an element's atoms differ by 0.05 e or more.", "A Bader charge is not an oxidation state: in a salt it's usually smaller, and in an alloy it also counts how the atoms share the space.", "Our own script averages the atoms' charges, and gives any maximum of the density on a bond between two like atoms of a non-metal or metalloid to those atoms.", "Electrons between the atoms, as in an electride, count as an atom's unless the density has a maximum there."], "structure": {"cell": {"a": 5.64, "c": 16.05}, "sites": [["Ca", "1a", 0, 0, 0], ["Ca", "2c", 0, 0, 0.3933], ["Ca", "2d", "1/3", "2/3", 0.1088], ["Ca", "2d", "1/3", "2/3", 0.3216], ["Al", "2d", "1/3", "2/3", 0.6451], ["Al", "2d", "1/3", "2/3", 0.9163], ["Al", "3f", 0.5, 0, 0.5], ["Al", "6i", 0.1627, 0.8373, 0.785]], "relaxed_in": "r²SCAN", "starting_structure": "a guess, made by putting other elements into another crystal's structure, and relaxing or resizing it with learned potentials"}, "values": {"mean_charges_e": {"Ca": 1.28, "Al": -0.69}, "charges_of_unlike_sites_e": {"Ca1": 1.35, "Ca2": 1.27, "Ca3": 1.27, "Ca4": 1.26, "Al1": -0.64, "Al2": -1.07, "Al3": -0.64, "Al4": -0.6}, "mean_basin_volumes_Å3": {"Ca": 15.1, "Al": 25.9}}, "ground_state": {"method": "r²SCAN", "program": "our DFT code", "energy_above_hull_meV_per_atom": 9, "magnetic_order": "none"}, "run_times": {"this_property": ["Our DFT code, r²SCAN single point with Bader charges (20 atoms, 225 k-points): 17 s on 16 vCPUs (AMD EPYC)."]}}